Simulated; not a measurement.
{"formula": "Zr5Au3S", "space_group": "P6_3/mcm", "property": "Bader charges", "method": {"name": "r²SCAN, with Bader's analysis of the density", "program": "our DFT code", "known_error": "In our tests on over 100 crystals, our DFT code's and VASP's mean charges of an element differed by 0.01 e in the median, and by about 0.3 e at most, in perchlorates, where our DFT code's match a calculation with all the electrons."}, "notes": ["Sites are numbered by element in the order of the structure's list, and are given only where an element's atoms differ by 0.05 e or more.", "A Bader charge is not an oxidation state: in a salt it's usually smaller, and in an alloy it also counts how the atoms share the space.", "Our own script averages the atoms' charges, and gives any maximum of the density on a bond between two like atoms of a non-metal or metalloid to those atoms.", "Electrons between the atoms, as in an electride, count as an atom's unless the density has a maximum there.", "The values leave out spin–orbit coupling."], "caution": "The crystal's structure or ground state is in some doubt; see the notes after the results.", "values": {"mean_charges_e": {"Zr": 1.47, "Au": -1.96, "S": -1.48}, "charges_of_unlike_sites_e": {"Zr1": 1.26, "Zr2": 1.61}, "mean_basin_volumes_Å3": {"Zr": 15.0, "Au": 27.5, "S": 18.4}}, "structure": {"cell": {"a": 8.511, "c": 5.611}, "sites": [["Zr", "4d", "1/3", "2/3", 0], ["Zr", "6g", 0.2521, 0, 0.25], ["Au", "6g", 0.5971, 0, 0.25], ["S", "2b", 0, 0, 0]], "relaxed_in": "r²SCAN", "starting_structure": "a guess, made by putting other elements into another crystal's structure, and relaxing or resizing it with learned potentials"}, "ground_state": {"method": "r²SCAN", "program": "our DFT code", "energy_above_hull_meV_per_atom": 0, "magnetic_order": "ferromagnetic", "kind_of_order_is_decided_in_this_method": false}, "notes_on_the_results": {"notes": ["The remaining notes are on the crystal's structure and ground state.", "The magnetic order is undecided, since the lowest states are too close to rank with confidence. DFT often gives a metal weak moments that the real one lacks, so this one's may not be real."]}, "run_times": {"this_property": ["Our DFT code, r²SCAN single point with Bader charges (18 atoms, 324 k-points, spin-polarised): 32 s on 16 vCPUs (AMD EPYC)."]}}